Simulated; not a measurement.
{"formula": "SrBi3Ru4O14", "space_group": "C2", "property": "Bader charges", "method": {"name": "r²SCAN, with Bader's analysis of the density", "program": "our DFT code", "known_error": "In our tests on over 100 crystals, our DFT code's and VASP's mean charges of an element differed by 0.01 e in the median, and by about 0.3 e at most, in perchlorates, where our DFT code's match a calculation with all the electrons."}, "notes": ["Sites are numbered by element in the order of the structure's list, and are given only where an element's atoms differ by 0.05 e or more.", "A Bader charge is not an oxidation state: in a salt it's usually smaller, and in an alloy it also counts how the atoms share the space.", "Our own script averages the atoms' charges, and gives any maximum of the density on a bond between two like atoms of a non-metal or metalloid to those atoms.", "Electrons between the atoms, as in an electride, count as an atom's unless the density has a maximum there.", "The values leave out spin–orbit coupling.", "The remaining notes are on the crystal's structure and ground state.", "A non-collinear magnetic order, of which none was calculated, may be lower.", "Without a U, r²SCAN can turn an insulating oxide or halide with moments into a metal.", "The magnetic orders were compared without spin–orbit coupling, which is strong on Ru, and can change which is lowest.", "r²SCAN can give a metal moments that are too large, or that the real one lacks, and can choose the wrong order."], "values": {"mean_charges_e": {"Sr": 1.63, "Bi": 2.0, "Ru": 1.93, "O": -1.1}, "charges_of_unlike_sites_e": {"O1": -1.05, "O2": -1.05, "O3": -1.05, "O4": -1.05, "O5": -1.31, "O6": -1.07, "O7": -1.07}, "mean_basin_volumes_Å3": {"Sr": 15.4, "Bi": 16.8, "Ru": 10.8, "O": 12.1}}, "structure": {"cell": {"a": 12.665, "b": 7.347, "c": 7.313, "beta": 125.09}, "sites": [["Sr", "2a", 0, 0, 0], ["Bi", "2b", 0, 0.9782, 0.5], ["Bi", "4c", 0.2342, 0.2706, 0.9759], ["Ru", "2a", 0, 0.5033, 0], ["Ru", "2b", 0, 0.5026, 0.5], ["Ru", "4c", 0.2492, 0.7532, 0.4986], ["O", "4c", 0.0739, 0.4962, 0.8227], ["O", "4c", 0.1219, 0.7027, 0.5688], ["O", "4c", 0.127, 0.3087, 0.5794], ["O", "4c", 0.1295, 0.6956, 0.1805], ["O", "4c", 0.1305, 0.0057, 0.8705], ["O", "4c", 0.1298, 0.3091, 0.1771], ["O", "4c", 0.1733, 0.0024, 0.4317]], "relaxed_in": "r²SCAN", "starting_structure": "a guess, made by putting other elements into another crystal's structure, and relaxing or resizing it with learned potentials"}, "ground_state": {"method": "r²SCAN", "program": "our DFT code", "energy_above_hull_meV_per_atom": 0, "magnetic_order": "ferrimagnetic"}, "notes_on_the_results": {"notes": ["The remaining notes are on the crystal's structure and ground state.", "The crystal's relaxation began in space group P1 with 22 atoms in the primitive cell, and ended within 0.03 Å of the higher symmetry of space group C2."]}, "run_times": {"this_property": ["Our DFT code, r²SCAN single point with Bader charges (22 atoms, 384 k-points, spin-polarised): 4.6 min on 16 vCPUs (AMD EPYC)."]}}